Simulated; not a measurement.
{"what": "One Ar atom of 25 eV hits Si(100)-(2×1), with one H on each dimer atom, after 6.8 exchanges per nm² of H for Cl, along the normal, as an ion from a plasma would", "aimed_at": "point 1 of an evenly scattered sequence", "series": "Other records change one of the energy, the projectile, the angle, the aim and the surface.", "method": "Born–Oppenheimer dynamics on r²SCAN forces from plane-wave PAW DFT in VASP, at a cutoff of 400 eV, with the PAW files Si_GW, H_GW, Cl_h and Ar_GW, the Γ point, Gaussian smearing of 0.08 eV and no dipole correction. Our script moved the atoms by velocity Verlet, with a varying time step. The slab was relaxed in r²SCAN, to forces of 0.04 eV/Å, and starts at rest, with no thermal or zero-point motion. The Ar arrives as a neutral atom with 25 eV far from the surface, and stands for an ion that has been neutralised on its way in. The atoms at the slab's back are on weak springs, with friction and a mass of at least 16 daltons, so that they take up the shock as a deep solid would. Atoms over 6.1 Å to the side of the first contact have a weaker friction, which takes up what would have spread sideways, unless the projectile has touched them or they're off their sites. Spin-polarised states are tried as atoms come loose. They're also tried every 70 steps while a bond is broken. From 685 fs on, up to 32 more trials come every four steps while a recoil of B, C, N, O, S, Se, Mo or W that has been torn from its bonds has no moment, or has come back with a high spin (when a lower one is tried), and up to 20 of them every ten steps while a bond is broken and there's no spin. A torn recoil counts as loose. If a trial's state is lower, and the atom or group that gains the moment is loose, that gets the difference back as motion, having been pulled back by too high a state. Otherwise the difference is lost. Whatever comes clear of the slab is taken out of the cell, and its energy is corrected for the rest of its way by calculating it and the slab apart. The run ends 60 fs after the last atom had 1 eV or was on its way out, or at a limit of time or steps. It goes on for up to 510 fs after the hardest collision while a halogen, or a projectile heavier than He, is driven in and most of the energy is potential, since it may then rebound. If a bond has changed, an atom other than H is over 2 Å from its place, or the slab has gained or lost an atom, it's then relaxed with its back held, which is a sudden quench.", "surface": "The slab was cut from the bulk crystal, with 7 atomic layers and an H-capped back. The lowest 2 layers and their H are held. This is the flat monohydride, whereas a wafer that was last cleaned in HF is rougher and richer in H. The modified layer is the lowest of 9,779 structures that a search on learned potentials tried, of which r²SCAN+rVV10 in our DFT code relaxed and ranked the best. It needn't be the form that a plasma leaves. For this impact it was repeated sideways, to 2 times the area and thickened by 2.7 Å of its crystal. The cell is Si₁₄₄Cl₁₆H₃₂, over 236 Å², and 13.6 Å thick. Here only 64 atoms count as its back, and the rest are free. Before the impact, as judged by distance, 16 of the cell's 16 Cl atoms are already bonded to the host (as 16 SiCl).", "known_errors": "This is one trajectory, and no yield or mean. The first collision changes smoothly with the aim and the energy, but what leaves and what damage stays can change wholly with a shift of a few tenths of an Å, as a real surface's vibrations would bring. The surface is undamaged, where one under a plasma is soon disordered. The electrons stay in their ground state, so an ion's neutralisation energy and any heating of the electrons are left out. Along the part of its path that lies no more than 1 Å outside the slab, Lindhard and Scharff's formula puts the projectile's loss to them at 1.6 eV (6% of its energy), which is only a rough guide for so slow an atom. The usual cells' sizes and frictions were tested with the learned potential NEP89 and a ZBL repulsion, on 780 impacts of Ar at 25 to 75 eV on 13 surfaces, against cells of about 800 to 1,500 atoms, which for the amorphous ones were wider but no deeper. The projectile's fate was the same in 97%, and the energy that it kept differed by a mean 0.4% of the impact's. Where either cell lost an atom off its top, both lost as many in about 70%. The counts of broken bonds differed by 28% of their mean. This sort of impact hasn't been checked against measurements.", "doubts": ["Some of these results are doubtful; see the notes after them."], "depths": "Depths count down from the host's top, which is the highest atom of its own elements in the slab at rest, outside any loose molecule, and are negative above that. Bonds are judged by distance.", "first_atoms_near_the_line_of_flight_in_r²SCAN": [{"atom": "Cl", "depth_Å": -1.93, "off_the_line_by_Å": 1.95, "bonded_to": "1 Si", "its_shortest_bond_Å": 2.06, "Bader_charge_e": -0.73}, {"atom": "Si", "depth_Å": 2.45, "off_the_line_by_Å": 1.23, "bonded_to": "4 Si", "its_shortest_bond_Å": 2.37}, {"atom": "Si", "depth_Å": 3.84, "off_the_line_by_Å": 0.7, "bonded_to": "4 Si", "its_shortest_bond_Å": 2.37}, {"atom": "Si", "depth_Å": 5.29, "off_the_line_by_Å": 1.91, "bonded_to": "4 Si", "its_shortest_bond_Å": 2.34}], "outcome_in_r²SCAN": "The Ar is reflected, and keeps 0.82 eV (3.3% of its energy). Nothing else leaves within 700 fs. No bond is left broken or new.", "the_trajectory_in_r²SCAN": {"fs": 700, "steps": 267, "the_projectile's_greatest_depth_Å": 1.44, "its_closest_approaches_Å": {"Cl": 2.15, "Si": 1.7}, "falls_to_a_lower_electronic_state": ["0.04 eV at 325 fs", "0.06 eV at 688 fs"], "what_came_clear": [{"what": "Ar", "through": "the top", "clear_after_fs": 685, "kinetic_energy_far_away_eV": 0.82, "degrees_from_the_normal": 34, "turned_by_degrees": 146, "cost_of_the_rest_of_its_way_when_taken_out_eV": 0.03}], "greatest_kinetic_energy_of_one_of_the_slab's_atoms_eV": {"Si": {"in_the_trajectory": 6.21, "from_a_head-on_collision_of_two_free_atoms": 24.24}, "Cl": {"in_the_trajectory": 2.01, "from_a_head-on_collision_of_two_free_atoms": 24.91}}, "where_the_energy_is_at_the_end_eV": {"the_motion_of_all_that_left": 0.82, "the_motion_of_all_that_stayed": 4.67, "potential_energy": 7.76, "taken_up_by_friction": 11.59, "lost_in_changes_of_electronic_state": 0.1, "lost_by_the_total's_error": 0.06}, "some_steps": {"columns": ["fs", "the projectile's depth, Å", "its kinetic energy, eV", "its nearest atom, Å", "the slab's kinetic energy, eV", "the potential energy, eV"], "rows": [[1.2, -5.06, 25.02, "Cl 3.69", 0.0, -0.02], [7.1, -4.41, 24.96, "Cl 3.15", 0.0, 0.04], [13.0, -3.76, 24.42, "Cl 2.68", 0.01, 0.57], [19.1, -3.11, 22.48, "Cl 2.31", 0.08, 2.42], [25.5, -2.47, 19.46, "Cl 2.15", 0.73, 4.8], [32.3, -1.83, 18.45, "Cl 2.28", 2.37, 4.15], [39.2, -1.2, 19.3, "Cl 2.56", 3.65, 2.01], [45.9, -0.57, 19.17, "Si 2.77", 4.08, 1.7], [66.5, 1.03, 4.94, "Si 1.70", 5.99, 14.05], [118.3, 1.43, 0.01, "Si 2.88", 7.81, 17.06], [328.3, 0.51, 0.26, "Si 2.54", 5.23, 15.05], [487.3, -1.73, 0.33, "Cl 3.06", 5.64, 11.47], [670.3, -4.51, 0.85, "Cl 3.98", 4.88, 8.03]]}}, "the_hardest_collision": {"about": "The step with the greatest force on the projectile, before anything had left. Its potential energy counts from the slab at rest and the projectile far away, and is a single point in each method on r²SCAN's structures. ", "fs": 66.5, "depth_Å": 1.03, "nearest_atom": "Si", "distance_Å": 1.7, "r²SCAN_force_eV_per_Å": 19.1, "the_projectile's_kinetic_energy_eV": 4.94, "potential_energy_eV": {"r²SCAN": 14.06, "r²SCAN+rVV10": 13.83, "PBEsol": 12.86, "RPBE": 14.61, "HSE06": 14.17}, "the_methods'_spread": "1.75 eV, which is 7% of the impact's energy"}, "starting_structure": {"about": "36 atoms at and beneath the first contact, relaxed in r²SCAN. All places are in Cartesian Å, with x and y from the aim, and z from the host's top. The line of flight crosses x = y = 0 at z = 3.93.", "cell": [[10.872, 10.872, 0.0], [-10.872, 10.872, 0.0], [0.0, 0.0, 27.6]], "r²SCAN_gap_on_these_k-points_eV": 1.22, "atoms": ["Cl -0.96 1.94 1.94", "Cl -3.67 -0.78 1.94", "Cl 1.76 4.66 1.94", "Cl 1.78 -0.80 1.93", "Cl -0.94 -3.52 1.93", "Cl 4.50 1.92 1.93", "Si 2.28 -1.30 0.00", "Si -1.45 2.43 0.00", "Si -0.44 -4.01 0.00", "Si -4.16 -0.29 0.00", "Si 3.99 -3.01 0.00", "Si 5.00 1.42 0.00", "Si -3.16 4.14 0.00", "Si 1.27 5.15 0.00", "Si 1.27 -5.72 0.00", "Si -2.37 0.63 -1.20", "Si 0.35 3.35 -1.20", "Si -5.09 -2.09 -1.20", "Si 3.07 -4.80 -1.20", "Si 0.48 -2.22 -1.21", "Si 3.20 0.50 -1.21", "Si -2.23 -4.94 -1.21", "Si -0.94 -0.79 -2.45", "Si 1.77 1.93 -2.45", "Si -3.66 -3.51 -2.45", "Si 1.78 -3.51 -2.69", "Si -3.66 1.92 -2.69", "Si 4.50 -0.80 -2.69", "Si -0.94 4.64 -2.69", "Si 0.42 0.57 -3.84", "Si -2.30 -2.15 -3.84", "Si 3.14 3.28 -3.84", "Si 3.14 -2.16 -4.02", "Si -2.30 3.28 -4.02", "Si 1.75 -0.77 -5.29", "Si -0.91 1.89 -5.29"]}, "notes_on_the_results": {"doubts": ["The run reached its limit of time at 700 fs, so more might yet have happened."]}, "run_times": ["r²SCAN relaxation in VASP (192 atoms): 1,326 s on 32 vCPUs (AMD EPYC).", "single points of a free atom or molecule in VASP, in several spin states (r²SCAN) (1 atoms): 32 s on 16 vCPUs (AMD EPYC).", "a leg of a r²SCAN trajectory in VASP, 8 runs (193 atoms): 2,092 to 7,729 s each on 32 vCPUs (AMD EPYC, Intel Xeon).", "single points in VASP (r²SCAN, r²SCAN+rVV10, PBEsol, RPBE), 2 runs (192 to 193 atoms): 437 to 551 s each on 32 vCPUs (AMD EPYC, Intel Xeon).", "single points of a free atom or molecule in VASP, in several spin states (r²SCAN, r²SCAN+rVV10, PBEsol, RPBE) (1 atoms): 54 s on 16 vCPUs (AMD EPYC).", "r²SCAN relaxation in VASP, after an impact (192 atoms): 1,879 s on 32 vCPUs (Intel Xeon).", "r²SCAN single point in VASP, with Bader's charges by critic2 (192 atoms): 398 s on 32 vCPUs (AMD EPYC).", "single points in VASP (r²SCAN, HSE06), 2 runs (192 to 193 atoms): 1,834 to 2,274 s each on 32 vCPUs (AMD EPYC).", "single points of a free atom or molecule in VASP, in several spin states (r²SCAN, HSE06) (1 atoms): 52 s on 16 vCPUs (AMD EPYC)."]}